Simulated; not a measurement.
{"series": "O replaced by 2 Cl (1/2 for each (1×1) cell), on bare (110) faces of the class: oxide", "what_changes": "the material, and with it the slab's cell and thickness", "about": "These values are gathered from the members' own records, and the series may have further members that aren't given here. A pair of members is compared in the methods that have both. The methods disagree on it if two put it in opposite orders, each by more than any stated margin, and it's otherwise too close to tell if one is within that margin. Signs are counted likewise. A percentage is null where the mean size is within the margin. Agreement between methods doesn't show that they're right.", "quantities": [{"quantity": "the mean energy of O(surface) + 2 HCl(g) → 2 Cl(surface) + H₂O(g), in eV", "methods_and_checks": ["r²SCAN+rVV10, on the lowest structures that a search on learned potentials and DFT's relaxations found. A mean or a change counts from the starting surface. RPBE, rev-vdW-DF2 and HSE06 are single points on the r²SCAN+rVV10 structures and lattice, and of those only rev-vdW-DF2 has dispersion. The cell keeps the untreated lattice, so a modified layer can be strained. Energies have no zero-point, thermal or spin–orbit terms, and none is a barrier. These values haven't been checked against measurements."], "members": [{"member": "bare rutile GeO₂(110), at 2.8 per nm²", "note": "The added atoms lie on the surface, and break none of its back bonds.", "r²SCAN+rVV10": -1.13, "RPBE": -0.24, "rev-vdW-DF2": -0.95, "HSE06": -0.77}, {"member": "bare rutile SnO₂(110), at 2.3 per nm²", "note": "The added atoms lie on the surface, and break none of its back bonds.", "r²SCAN+rVV10": -2.29, "RPBE": -1.31, "rev-vdW-DF2": -1.96, "HSE06": -1.96}, {"member": "bare rutile TiO₂(110), at 2.6 per nm²", "note": "Back bonds broken in the cell, besides those of the atoms that were exchanged: 1. Added atoms that lie beneath a neighbour: 0.", "r²SCAN+rVV10": -1.11, "RPBE": -0.26, "rev-vdW-DF2": -0.95, "HSE06": -0.74}], "agreement": {"margin": 0.03, "all methods": {"on_each_member's_sign": {"agree": 3, "disagree": 0}, "on_each_pair's_order": {"agree": 2, "disagree": 0, "too_close_to_tell": 1}}, "RPBE against r²SCAN+rVV10": {"on_each_member's_sign": {"agree": 3, "disagree": 0}, "on_each_pair's_order": {"agree": 2, "disagree": 0, "too_close_to_tell": 1}, "mean_difference": 0.907, "mean_absolute_difference_as_percent_of_the_mean_size": 60.0, "mean_absolute_difference_in_changes_between_members_as_percent_of_their_mean_size": 11.0}, "rev-vdW-DF2 against r²SCAN+rVV10": {"on_each_member's_sign": {"agree": 3, "disagree": 0}, "on_each_pair's_order": {"agree": 2, "disagree": 0, "too_close_to_tell": 1}, "mean_difference": 0.223, "mean_absolute_difference_as_percent_of_the_mean_size": 14.8, "mean_absolute_difference_in_changes_between_members_as_percent_of_their_mean_size": 14.4}, "HSE06 against r²SCAN+rVV10": {"on_each_member's_sign": {"agree": 3, "disagree": 0}, "on_each_pair's_order": {"agree": 2, "disagree": 0, "too_close_to_tell": 1}, "mean_difference": 0.353, "mean_absolute_difference_as_percent_of_the_mean_size": 23.4, "mean_absolute_difference_in_changes_between_members_as_percent_of_their_mean_size": 3.4}}}, {"quantity": "the rise of the vacuum level over the slab's inside, in eV", "methods_and_checks": [{"for": ["bare rutile GeO₂(110), at 2.8 per nm²", "bare rutile SnO₂(110), at 2.3 per nm²"], "about": "r²SCAN+rVV10, on the lowest structures that a search on learned potentials and DFT's relaxations found. A mean or a change counts from the starting surface. RPBE, rev-vdW-DF2 and HSE06 are single points on the r²SCAN+rVV10 structures and lattice, and of those only rev-vdW-DF2 has dispersion. The cell keeps the untreated lattice, so a modified layer can be strained. Energies have no zero-point, thermal or spin–orbit terms, and none is a barrier. These values haven't been checked against measurements."}, {"for": ["bare rutile TiO₂(110), at 2.6 per nm²"], "about": "r²SCAN+rVV10, on the lowest structures that a search on learned potentials and DFT's relaxations found. A mean or a change counts from the starting surface. RPBE, rev-vdW-DF2 and HSE06 are single points on the r²SCAN+rVV10 structures and lattice, and of those only rev-vdW-DF2 has dispersion. The cell keeps the untreated lattice, so a modified layer can be strained. Energies have no zero-point, thermal or spin–orbit terms, and none is a barrier. These values haven't been checked against measurements. A rebuilt layer's shift of levels depends on the structure that its search ended in, which all the methods share. In 76 such layers a second search moved it by a mean 22% (0.24 eV) in r²SCAN+rVV10, and by up to 2 eV, with a change of sign. It moved 78 plain overlayers' shifts by a mean 4%, and seven of those by 0.05 to 0.5 eV."}], "members": [{"member": "bare rutile GeO₂(110), at 2.8 per nm²", "r²SCAN+rVV10": 0.03, "RPBE": 0.1, "rev-vdW-DF2": 0.0, "HSE06": 0.02}, {"member": "bare rutile SnO₂(110), at 2.3 per nm²", "r²SCAN+rVV10": 0.36, "RPBE": 0.44, "rev-vdW-DF2": 0.34, "HSE06": 0.34}, {"member": "bare rutile TiO₂(110), at 2.6 per nm²", "r²SCAN+rVV10": 0.92, "RPBE": 0.95, "rev-vdW-DF2": 0.82, "HSE06": 0.94}], "agreement": {"margin": 0.03, "all methods": {"on_each_member's_sign": {"agree": 2, "disagree": 0, "too_close_to_tell": 1}, "on_each_pair's_order": {"agree": 3, "disagree": 0}}, "RPBE against r²SCAN+rVV10": {"on_each_member's_sign": {"agree": 2, "disagree": 0, "too_close_to_tell": 1}, "on_each_pair's_order": {"agree": 3, "disagree": 0}, "mean_difference": 0.06, "mean_absolute_difference_as_percent_of_the_mean_size": 13.7, "mean_absolute_difference_in_changes_between_members_as_percent_of_their_mean_size": 5.6}, "rev-vdW-DF2 against r²SCAN+rVV10": {"on_each_member's_sign": {"agree": 2, "disagree": 0, "too_close_to_tell": 1}, "on_each_pair's_order": {"agree": 3, "disagree": 0}, "mean_difference": -0.05, "mean_absolute_difference_as_percent_of_the_mean_size": 11.5, "mean_absolute_difference_in_changes_between_members_as_percent_of_their_mean_size": 9.0}, "HSE06 against r²SCAN+rVV10": {"on_each_member's_sign": {"agree": 2, "disagree": 0, "too_close_to_tell": 1}, "on_each_pair's_order": {"agree": 3, "disagree": 0}, "mean_difference": -0.00333, "mean_absolute_difference_as_percent_of_the_mean_size": 3.8, "mean_absolute_difference_in_changes_between_members_as_percent_of_their_mean_size": 4.5}}}]}